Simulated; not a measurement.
{"material": "amorphous Ge₂₃Sb₁₇Te₆₀", "family": "chalcogenide glasses", "design": {"Ge": 23, "As": 0, "Sb": 17, "Si": 0, "Ga": 0, "chalcogens": {"Te": 100}}, "nominal_atomic_percent": {"Ge": 23, "Sb": 17, "Te": 60.0}, "method": "One small cell of this glass, which a learned potential quenched from the melt. r²SCAN-D3 in the DFT code relaxed the atoms without spin, in a cell whose volume the potential had set, and HSE06 was run on the result. A gap lies between a cell's highest filled and lowest empty levels at Γ. The gap without tail states leaves about four orbitals per hundred atoms out of each band. The formation energy is from the elements' crystals, with no correction. The quench is many orders of magnitude faster than any real melt's, and the glass has no hydrogen or pores, so a deposited film may be denser or lighter. This composition may crystallise or unmix when it is really melted. In tests r²SCAN-D3 lowered the potential's resting cells by 20 to 75 meV/atom, so the potential's structures are approximate.", "check_against_measurements": "None of these values has been checked against measurements.", "atoms_in_the_cell": {"Ge": 19, "Sb": 14, "Te": 49}, "shows_crystalline_order": false, "formation_energy_ev_per_atom": 0.026, "r2scan_gap_ev": 0.374, "r2scan_gap_without_tail_states_ev": 0.895, "hse06_gap_ev": 0.619, "hse06_gap_without_tail_states_ev": 1.188, "relaxation": {"converged": true, "steps": 15, "energy_change_ev": -1.861, "largest_force_left_ev_per_angstrom": 0.052}, "structure_from_the_learned_potential": {"cubic_cell_side_angstrom": 13.945, "positions_angstrom": {"Ge": [[2.42, 13.494, 7.247], [10.927, 12.707, 2.532], [11.916, 0.09, 6.06], [1.053, 6.608, 12.026], [0.919, 3.36, 6.9], [13.661, 9.722, 0.828], [13.888, 2.095, 2.753], [5.642, 9.523, 11.642], [9.381, 2.283, 12.265], [1.725, 3.411, 13.494], [10.363, 0.609, 9.266], [2.663, 4.232, 3.813], [2.865, 8.696, 2.896], [11.009, 13.19, 12.813], [9.678, 9.464, 3.484], [8.519, 7.831, 13.597], [6.052, 4.988, 11.453], [5.368, 9.582, 6.235], [13.553, 5.896, 1.826]], "Sb": [[1.192, 10.543, 9.957], [6.236, 10.516, 1.914], [12.179, 5.557, 8.983], [4.249, 2.111, 9.626], [2.709, 12.24, 13.8], [10.724, 4.355, 5.541], [7.932, 1.714, 4.286], [5.513, 5.928, 5.792], [10.581, 11.207, 8.048], [11.398, 9.664, 11.542], [6.562, 13.376, 12.695], [9.984, 3.898, 1.631], [3.743, 1.693, 12.447], [0.649, 11.994, 3.793]], "Te": [[8.179, 3.412, 6.518], [10.924, 10.259, 1.107], [12.733, 12.975, 8.577], [13.609, 11.635, 12.418], [9.525, 4.822, 12.934], [5.109, 13.293, 1.22], [7.513, 8.159, 5.746], [5.953, 7.101, 13.052], [0.425, 4.253, 11.102], [4.01, 12.084, 11.271], [11.983, 11.504, 4.821], [7.815, 1.831, 10.162], [8.09, 4.748, 9.745], [0.77, 5.927, 7.845], [0.308, 8.442, 3.404], [0.086, 4.571, 4.402], [1.875, 10.936, 7.136], [7.345, 4.049, 2.781], [13.494, 13.448, 1.568], [3.731, 3.271, 5.999], [4.091, 10.73, 4.196], [10.802, 1.591, 3.788], [1.59, 1.119, 9.215], [0.923, 0.522, 5.271], [12.831, 7.584, 13.192], [12.816, 8.978, 9.192], [7.243, 9.094, 9.47], [4.966, 13.869, 6.709], [9.481, 12.222, 10.624], [2.485, 5.907, 0.168], [7.72, 7.86, 2.343], [10.731, 6.852, 6.894], [4.254, 6.33, 3.158], [8.882, 0.628, 0.336], [9.329, 7.594, 10.618], [3.933, 4.909, 9.925], [11.994, 2.908, 7.705], [7.67, 10.674, 13.206], [2.618, 8.14, 10.552], [3.72, 7.697, 7.001], [8.109, 11.741, 3.652], [9.224, 13.456, 6.839], [2.658, 2.243, 2.084], [10.972, 6.313, 2.692], [5.84, 3.211, 13.393], [13.037, 3.4, 0.472], [3.024, 9.445, 0.334], [11.828, 1.551, 11.574], [5.864, 11.492, 7.961]]}}, "structure_relaxed_by_dft": {"cubic_cell_side_angstrom": 13.945, "positions_angstrom": {"Ge": [[2.432, 13.376, 7.25], [10.715, 12.444, 2.359], [11.755, 0.112, 5.932], [1.08, 6.718, 11.996], [0.918, 3.693, 7.114], [13.66, 9.749, 0.975], [0.445, 1.917, 2.887], [5.35, 9.61, 11.945], [9.412, 2.238, 12.248], [1.409, 3.66, 13.17], [10.398, 0.417, 9.353], [2.876, 4.379, 4.025], [2.882, 8.812, 3.093], [10.918, 12.96, 12.907], [9.523, 9.113, 3.544], [8.436, 7.745, 13.398], [6.009, 4.891, 11.332], [5.448, 9.672, 6.262], [13.664, 5.821, 1.89]], "Sb": [[1.074, 10.667, 9.867], [6.258, 10.416, 1.762], [11.96, 5.861, 8.793], [4.104, 1.876, 10.025], [2.813, 12.422, 13.796], [10.806, 4.294, 5.456], [7.96, 1.78, 4.083], [5.982, 6.097, 5.506], [10.483, 11.272, 7.789], [11.404, 9.642, 11.617], [6.474, 13.519, 12.72], [10.0, 3.84, 1.478], [3.291, 1.741, 12.785], [0.654, 11.943, 4.146]], "Te": [[8.126, 3.417, 6.382], [10.87, 9.932, 1.154], [12.729, 12.878, 8.442], [13.318, 11.525, 12.495], [9.674, 4.823, 12.795], [5.184, 13.274, 1.293], [7.762, 8.464, 5.985], [5.906, 6.935, 12.996], [0.326, 4.421, 10.89], [4.098, 12.128, 11.221], [11.799, 11.468, 4.777], [7.914, 1.774, 10.16], [8.136, 4.895, 9.687], [0.683, 6.278, 8.017], [0.412, 8.5, 3.741], [0.265, 4.495, 4.501], [2.05, 10.739, 7.195], [7.367, 4.106, 2.536], [0.082, 13.205, 1.726], [3.999, 3.758, 6.261], [4.164, 10.889, 4.263], [10.756, 1.51, 3.639], [1.571, 0.907, 9.309], [0.928, 0.581, 5.45], [12.887, 7.474, 13.359], [12.668, 9.076, 9.161], [6.413, 8.94, 9.555], [4.931, 13.803, 6.553], [9.479, 11.915, 10.516], [2.587, 5.842, 13.936], [7.597, 7.776, 2.14], [11.027, 6.978, 6.377], [4.299, 6.466, 2.985], [8.671, 0.768, 0.351], [8.789, 7.701, 10.066], [3.827, 4.753, 9.98], [12.102, 3.069, 7.79], [7.677, 10.689, 13.195], [2.622, 8.329, 10.618], [3.957, 7.6, 6.816], [8.209, 11.65, 3.52], [9.165, 13.648, 6.863], [3.066, 2.464, 2.298], [11.031, 6.139, 2.692], [5.732, 3.09, 13.311], [13.239, 3.212, 0.711], [2.987, 9.512, 0.496], [11.835, 1.262, 11.776], [5.96, 11.604, 8.015]]}}, "run_times": ["a learned potential's quench at 0.5 K/ps in LAMMPS, 4 melts to a run, 4 runs (400 atoms): 5,783 to 6,894 s each on 4 vCPUs (AMD EPYC).", "a learned potential's quench of 6 small cells in LAMMPS (82 atoms): 272 s on 4 vCPUs (AMD EPYC).", "r²SCAN-D3 relaxation, 6 runs (80 to 83 atoms): 145 to 365 s each on 16 vCPUs (AMD EPYC, Intel Xeon).", "r²SCAN-D3 single point, 6 runs (80 to 83 atoms): 11 to 34 s each on 16 vCPUs (AMD EPYC, Intel Xeon).", "HSE06 single point, 6 runs (80 to 83 atoms): 31 to 51 s each on 16 vCPUs (AMD EPYC, Intel Xeon)."]}